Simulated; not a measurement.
{"material": "P6₃/mmc NiAs(10-11) on R-3m TlErS₂(0001)", "family": "metals on semiconductors and insulators", "design": {"substrate": "TlErS2", "film": "NiAs", "fit": 1}, "method": "One abrupt interface between two stoichiometric slabs in vacuum, at 0 K, with the film strained to the substrate. Indices are on the axes of each space group's standard setting. Each crystal was relaxed beforehand in r²SCAN+rVV10 in VASP. The learned potential PET-MAD ranked its faces and endings, and with D3 chose the arrangement, and but for magnetic metals and some other magnets set the film's thinning and inner displacements and each slab's far face, which DFT holds as they are. r²SCAN+rVV10 in our DFT code (PAW, 480 eV, dipole correction) relaxed up to 6 Å on each side of the interface, and the same atoms of each slab alone, for up to three pairs of endings. The values are those of the pair with the highest work of separation less the cost of its two cuts, which is the potential's less what the bare slabs gain in DFT. Band edges are those of the unstrained bulk crystals in HSE06, plus any spin–orbit shift from r²SCAN in VASP, lined up by the atoms' potentials in each slab's middle, and followed to the interface along any field there.", "check_against_measurements": {"summary": "The barriers were compared with published measurements on 249 pairs, whatever face was measured and with a pair's two barriers related by its measured gap, and were 0.45 eV off for electrons and 0.53 for holes (root mean square), with the largest misses on wide gaps. Their differences between two substrates under one metal beat predicting none, though for electrons only narrowly without the gaps of over 5 eV, but those between two metals on one substrate didn't: they were 0.44 eV off against 0.38, though 70% of those measured at 0.2 eV or more had the right sign. The works were compared with those of 62 pairs, mostly from liquid drops on ceramics or glass and then raised by 28% (the median by which the solid metals' calculated surface energies exceed their liquids' measured surface tensions), and were 0.76 J/m² too high on average, most of all on nitrides, SiC and diamond, and their differences were worse than predicting none (1.04 against 0.54 J/m²). The dipole is unchecked. Where two metals' barriers were calculated to differ by 0.65 eV or more, the measured difference was typically a third of that, so a ranking of metals is the calculation's, and may not hold in real contacts. The 25 electron barriers that were calculated at 0.6 eV or less, with 1.5 eV or more for holes, were 0.5 eV too low on average. About a fifth of the library was added after this comparison: most of its magnets, ordered alloys and semimetals, every crystal of over 24 atoms, and those with Pr, Nd or a noble gas. Eleven electron barriers with those metals, seven of them Cr's, were then 0.77 eV off, or 0.43 without Cr on BN, which was 2.2 eV too low. Three more were stopped unfinished.", "properties": {"electron barrier": {"bar": "missed, with an error in a change of substrate of 0.63 eV, against a bar of 0.40 and 1.31 for predicting no change", "least_change_taken_as_resolved": "0.65 eV"}, "hole barrier": {"bar": "missed, with an error in a change of substrate of 0.80 eV, against a bar of 0.40 and 1.71 for predicting no change", "least_change_taken_as_resolved": "0.8 eV"}}, "failed": {"a barrier's change between two metals on one substrate": "an error of 0.44 eV, against a bar of 0.40 and 0.38 for predicting no change", "work of separation": "an error in a change of 1.04 J/m², against a bar of 0.45 and 0.54 for predicting no change"}}, "known_limit": "Against measurements of liquid metals on crystals with a gap, this method's works of separation did worse than predicting no change. They are those of ideal, clean faces, and can be many times the measured ones, above all on diamond, SiC and nitrides. Where our DFT code holds a lanthanide's 4f shell in the core, it uses pslibrary's PAW files with an added f projector. That projector was set by agreement with VASP, so a repeat in VASP isn't wholly independent.", "warnings": ["The 4f electrons of Er are held in the core, as for a trivalent atom, by pslibrary's PAW files with an added f projector that was set by agreement with VASP.", "Nothing tests how far the two crystals would react in time, or whether this interface could be grown. Other faces, endings or oxygen contents can give very different values."], "caution": "Some of these results are doubtful; see the notes after them.", "substrate": {"formula": "TlErS2", "space_group": "R-3m", "lattice_lengths_A": [3.945, 3.945, 22.409], "face": "(0001)", "cells_in_the_ending": 2, "outer_planes_before_relaxing": "Tl, S₂ at 2.3 Å", "on_the_relaxed_bare_face": "each element's outermost atom lies at a depth of 0.0 Å for Tl, 1.8 Å for S and 3.3 Å for Er", "hse06_gap_eV": 1.81, "r2scan_rvv10_gap_without_spin_orbit_coupling_eV": 1.59, "spin_orbit_coupling_included": true, "bare_ionisation_energy_eV": 4.16, "bare_electron_affinity_eV": 2.35}, "film": {"formula": "NiAs", "space_group": "P6_3/mmc", "lattice_lengths_A": [3.593, 3.593, 4.999], "face": "(10-11)", "cells_in_the_ending": 1, "outer_planes_before_relaxing": "Ni, NiAs at 1.2 Å, As at 1.5 Å, Ni at 2.6 Å", "on_the_relaxed_bare_face": "each element's outermost atom lies at a depth of 0.0 Å for Ni and 0.6 Å for As", "note": "The lattice lengths are the unstrained crystal's, and the bare levels the strained film's.", "bare_work_function_eV": 4.56}, "fit": "4 cells of NiAs(10-11) on 6 of TlErS₂(0001), with [1-10-1] along [1-210], in 80.9 Å² and 152 atoms; the film is strained by −0.6% and −3.9% in the plane and +2.8% along its normal", "values": {"electron_barrier_eV": 1.49, "hole_barrier_eV": 0.32, "work_of_separation_J_per_m2": 0.63, "shortest_distance_across_A": 2.54, "interface_dipole_eV": 0.72}, "standard_errors": {}, "definitions": {"electron_barrier_eV": "The substrate's conduction edge less the Fermi level.", "hole_barrier_eV": "The Fermi level less the substrate's valence edge.", "work_of_separation_J_per_m2": "The energy to part the interface into two relaxed slabs, with the film still strained.", "shortest_distance_across_A": "The shortest distance between an atom of the substrate and one of the film.", "interface_dipole_eV": "How far joining raises the film's levels against the substrate's, from where a common vacuum level puts them."}, "search": ["the learned potential PET-MAD, with D3's dispersion, relaxed 32 placings of 2 pairs of endings, and has a work of separation of 0.55 J/m² for this one", "TlErS₂(0001) is made neutral by a partly filled outer plane, and ends, before relaxing and in 2 cells of its face, in Tl, S₂ at 2.3 Å", "NiAs ends, before relaxing and in one cell of its face, in Ni, NiAs at 1.2 Å, As at 1.5 Å, Ni at 2.6 Å", "the potential has no spin, and was given Y in place of Er"], "other_endings": ["in the same DFT with NiAs ending in NiAs, As at 0.4 Å, Ni at 1.5 Å, NiAs at 2.8 Å, which ranks 0.26 J/m² behind: electron barrier 1.80 eV, hole barrier 0.02 eV, dipole +0.87 eV and work of separation 0.36 J/m², with a bare work function of 5.02 eV for NiAs and Ni–Tl nearest across (its joined cell's furthest atom, of As, moved 0.55 Å; less sure, for charge in r²SCAN's own bands)"], "bonding": "shortest distance across 2.54 Å (Ni–Tl, the film's atom first); contacts within 1.17 times their covalent radii and 0.7 Å of both atoms' shortest: Ni–Tl 6.2 per nm² at 2.54–3.11 Å", "structure": {"cell_A": [[-7.891, 0.0, 0.0], [-1.973, -10.25, 0.0], [0.0, 0.0, 50.4]], "symbols": "Tl S S Er Er S S Tl Tl S S Er Er S S Tl Tl S S Er Er S S Tl Tl S S Er Er S S Tl Tl S S Er Er S S Tl Tl S S Er Er S S Tl Tl S S Er Er S S Tl Tl S S Er Er S S Tl Tl S S Er Er S S Tl As Ni As Ni As Ni As Ni As Ni As Ni As Ni As Ni As Ni As Ni As Ni As Ni As Ni As Ni As Ni As Ni As Ni As Ni As Ni As Ni As Ni As Ni As Ni As Ni As Ni As Ni As Ni As Ni As Ni As Ni As Ni As Ni As Ni As Ni As Ni As Ni As Ni As Ni As Ni As Ni", "substrate_atoms": 72, "positions_from_the_learned_potential_A": [[-7.98, -6.88, 7.33], [-1.95, -7.95, 9.25], [-5.95, -7.99, 9.19], [-5.91, -5.68, 10.69], [-7.91, -9.12, 10.77], [-7.86, -6.81, 12.26], [-3.98, -6.85, 12.24], [-5.92, -7.97, 14.49], [-1.97, -7.97, 14.49], [-7.89, -9.11, 16.75], [-5.92, -5.69, 16.75], [-3.95, -6.83, 18.23], [-7.89, -6.83, 18.23], [-5.92, -7.97, 19.7], [-1.97, -7.97, 19.7], [-5.92, -5.69, 21.96], [-7.89, -9.11, 21.96], [-7.92, -6.87, 24.2], [-3.9, -6.85, 24.21], [-1.96, -7.99, 25.79], [-5.9, -7.99, 25.66], [-5.92, -5.7, 27.16], [-7.8, -9.08, 27.33], [-7.68, -6.58, 28.97], [-4.04, -0.05, 7.33], [-5.89, -1.12, 9.25], [-2.01, -1.16, 9.19], [-3.93, -9.1, 10.69], [-3.96, -2.28, 10.77], [-5.89, -10.23, 12.26], [-0.03, -0.01, 12.24], [-1.97, -1.14, 14.49], [-5.92, -1.14, 14.49], [-3.95, -2.28, 16.75], [-3.95, -9.11, 16.75], [-1.97, -10.25, 18.23], [-5.92, -10.25, 18.23], [-1.97, -1.14, 19.7], [-5.92, -1.14, 19.7], [-3.95, -9.11, 21.96], [-3.95, -2.28, 21.96], [-3.99, -0.01, 24.17], [-9.83, -10.21, 24.21], [-5.96, -1.15, 25.76], [-1.96, -1.14, 25.65], [-3.97, -9.14, 27.19], [-3.94, -2.27, 27.15], [-3.74, -0.07, 29.04], [-2.07, -3.47, 7.33], [-3.92, -4.54, 9.25], [-7.93, -4.57, 9.19], [-7.88, -2.27, 10.69], [-1.99, -5.7, 10.77], [-1.94, -3.39, 12.26], [-5.95, -3.43, 12.24], [-7.89, -4.56, 14.49], [-3.95, -4.56, 14.49], [-1.97, -5.69, 16.75], [-7.89, -2.28, 16.75], [-5.92, -3.42, 18.23], [-1.97, -3.42, 18.23], [-7.89, -4.56, 19.7], [-3.95, -4.56, 19.7], [-7.89, -2.28, 21.96], [-1.97, -5.69, 21.96], [-2.0, -3.43, 24.13], [-5.9, -3.4, 24.18], [-3.94, -4.56, 25.69], [-7.89, -4.53, 25.65], [-7.94, -2.3, 27.17], [-1.94, -5.66, 27.21], [-2.05, -3.39, 29.16], [-4.13, -2.22, 43.07], [-9.16, -9.7, 42.61], [-7.38, -1.73, 42.67], [-5.83, -3.09, 41.51], [-9.25, -9.58, 40.32], [-7.37, -1.68, 40.17], [-4.96, -1.48, 39.98], [-0.97, -0.31, 38.78], [-7.31, -1.71, 37.7], [-4.94, -1.49, 37.47], [-2.07, -8.96, 37.23], [-6.46, -0.11, 36.14], [-4.93, -1.5, 34.97], [-1.99, -8.97, 34.67], [-8.03, -1.07, 34.59], [-6.53, -2.46, 33.43], [-2.09, -8.88, 32.06], [-8.02, -0.99, 32.19], [-5.74, -0.78, 31.82], [-3.87, -9.91, 31.04], [-3.63, -9.91, 43.07], [-6.7, -7.13, 42.61], [-6.89, -9.42, 42.67], [-3.37, -0.52, 41.51], [-6.79, -7.02, 40.32], [-6.87, -9.37, 40.17], [-4.47, -9.17, 39.98], [-8.37, -8.0, 38.78], [-6.82, -9.39, 37.7], [-4.45, -9.17, 37.47], [-7.5, -6.39, 37.23], [-5.93, -7.8, 36.12], [-4.37, -9.2, 35.02], [-7.5, -6.4, 34.87], [-7.51, -8.78, 34.64], [-5.94, -10.09, 33.42], [-7.31, -6.48, 32.53], [-7.61, -8.77, 32.29], [-5.31, -8.36, 31.77], [-8.95, -7.07, 31.12], [-9.06, -7.35, 43.07], [-4.23, -4.57, 42.61], [-4.42, -6.85, 42.67], [-2.88, -8.21, 41.51], [-4.32, -4.46, 40.32], [-4.41, -6.81, 40.17], [-2.0, -6.61, 39.98], [-5.9, -5.43, 38.78], [-4.35, -6.83, 37.7], [-1.98, -6.61, 37.47], [-5.03, -3.83, 37.23], [-3.5, -5.23, 36.15], [-1.98, -6.62, 34.96], [-4.95, -3.85, 34.67], [-5.06, -6.19, 34.6], [-3.6, -7.62, 33.43], [-5.09, -3.72, 32.0], [-5.03, -6.08, 32.23], [-2.8, -5.87, 31.74], [-6.84, -4.86, 31.06], [-6.59, -4.78, 43.07], [-1.77, -2.01, 42.61], [-1.96, -4.29, 42.67], [-8.3, -5.65, 41.51], [-1.86, -1.9, 40.32], [-1.94, -4.25, 40.17], [-7.42, -4.05, 39.98], [-3.43, -2.87, 38.78], [-1.89, -4.27, 37.7], [-7.4, -4.05, 37.47], [-2.56, -1.27, 37.23], [-1.0, -2.67, 36.13], [-7.34, -4.06, 34.99], [-2.56, -1.3, 34.83], [-2.58, -3.67, 34.63], [-1.05, -4.99, 33.38], [-2.42, -1.33, 32.45], [-2.74, -3.62, 32.28], [-8.24, -3.27, 31.79], [-4.02, -1.95, 30.96]], "relaxed_positions_A": [[-7.98, -6.88, 7.33], [-1.95, -7.95, 9.25], [-5.95, -7.99, 9.19], [-5.91, -5.68, 10.69], [-7.91, -9.12, 10.77], [-7.86, -6.81, 12.26], [-3.98, -6.85, 12.24], [-5.92, -7.97, 14.49], [-1.97, -7.97, 14.49], [-7.89, -9.11, 16.75], [-5.92, -5.69, 16.75], [-3.95, -6.83, 18.23], [-7.89, -6.83, 18.23], [-5.92, -7.97, 19.7], [-1.97, -7.97, 19.7], [-5.92, -5.69, 21.96], [-7.89, -9.11, 21.96], [-7.9, -6.86, 24.22], [-3.89, -6.85, 24.23], [-1.95, -7.99, 25.76], [-5.89, -8.0, 25.65], [-5.9, -5.71, 27.12], [-7.78, -9.09, 27.29], [-7.65, -6.56, 28.93], [-4.04, -0.05, 7.33], [-5.89, -1.12, 9.25], [-2.01, -1.16, 9.19], [-3.93, -9.1, 10.69], [-3.96, -2.28, 10.77], [-5.89, -10.23, 12.26], [-0.03, -0.01, 12.24], [-1.97, -1.14, 14.49], [-5.92, -1.14, 14.49], [-3.95, -2.28, 16.75], [-3.95, -9.11, 16.75], [-1.97, -10.25, 18.23], [-5.92, -10.25, 18.23], [-1.97, -1.14, 19.7], [-5.92, -1.14, 19.7], [-3.95, -9.11, 21.96], [-3.95, -2.28, 21.96], [-3.97, -0.02, 24.2], [-9.82, -10.23, 24.23], [-5.94, -1.16, 25.75], [-1.94, -1.15, 25.65], [-3.95, -9.14, 27.14], [-3.93, -2.28, 27.11], [-3.68, -0.05, 29.0], [-2.07, -3.47, 7.33], [-3.92, -4.54, 9.25], [-7.93, -4.57, 9.19], [-7.88, -2.27, 10.69], [-1.99, -5.7, 10.77], [-1.94, -3.39, 12.26], [-5.95, -3.43, 12.24], [-7.89, -4.56, 14.49], [-3.95, -4.56, 14.49], [-1.97, -5.69, 16.75], [-7.89, -2.28, 16.75], [-5.92, -3.42, 18.23], [-1.97, -3.42, 18.23], [-7.89, -4.56, 19.7], [-3.95, -4.56, 19.7], [-7.89, -2.28, 21.96], [-1.97, -5.69, 21.96], [-1.98, -3.44, 24.16], [-5.89, -3.41, 24.21], [-3.92, -4.56, 25.67], [-7.88, -4.53, 25.66], [-7.92, -2.3, 27.14], [-1.93, -5.68, 27.16], [-2.06, -3.43, 29.15], [-4.09, -2.26, 43.11], [-9.12, -9.74, 42.64], [-7.34, -1.77, 42.7], [-5.79, -3.13, 41.54], [-9.21, -9.63, 40.35], [-7.33, -1.72, 40.2], [-4.92, -1.52, 40.01], [-0.93, -0.35, 38.81], [-7.27, -1.75, 37.73], [-4.9, -1.53, 37.5], [-2.03, -9.0, 37.27], [-6.43, -0.14, 36.18], [-4.91, -1.51, 34.94], [-1.97, -8.98, 34.67], [-8.01, -1.09, 34.64], [-6.54, -2.49, 33.38], [-2.14, -8.8, 31.88], [-8.02, -0.9, 32.28], [-5.77, -0.75, 31.82], [-4.0, -9.89, 31.16], [-3.59, -9.95, 43.11], [-6.66, -7.17, 42.64], [-6.85, -9.46, 42.7], [-3.33, -0.57, 41.54], [-6.75, -7.06, 40.35], [-6.83, -9.41, 40.2], [-4.43, -9.21, 40.01], [-8.33, -8.04, 38.81], [-6.78, -9.44, 37.73], [-4.41, -9.22, 37.5], [-7.46, -6.43, 37.27], [-5.9, -7.83, 36.16], [-4.34, -9.22, 35.0], [-7.5, -6.42, 34.91], [-7.48, -8.83, 34.67], [-5.92, -10.07, 33.31], [-7.27, -6.47, 32.6], [-7.71, -8.75, 32.35], [-5.4, -8.25, 31.71], [-8.89, -6.95, 31.11], [-9.02, -7.39, 43.11], [-4.19, -4.61, 42.64], [-4.38, -6.89, 42.7], [-2.84, -8.25, 41.54], [-4.28, -4.5, 40.35], [-4.37, -6.85, 40.2], [-1.96, -6.65, 40.01], [-5.86, -5.48, 38.81], [-4.31, -6.87, 37.73], [-1.94, -6.65, 37.5], [-4.99, -3.87, 37.27], [-3.46, -5.27, 36.19], [-1.97, -6.64, 34.93], [-4.96, -3.86, 34.76], [-5.05, -6.2, 34.64], [-3.64, -7.64, 33.37], [-5.2, -3.63, 31.74], [-5.01, -5.94, 32.28], [-2.81, -5.89, 31.78], [-6.98, -4.87, 31.07], [-6.55, -4.82, 43.11], [-1.73, -2.05, 42.64], [-1.92, -4.33, 42.7], [-8.26, -5.69, 41.54], [-1.82, -1.94, 40.35], [-1.9, -4.29, 40.2], [-7.38, -4.09, 40.01], [-3.39, -2.91, 38.81], [-1.85, -4.31, 37.73], [-7.36, -4.09, 37.5], [-2.52, -1.31, 37.27], [-0.98, -2.71, 36.16], [-7.34, -4.07, 34.98], [-2.56, -1.31, 34.86], [-2.58, -3.71, 34.67], [-1.06, -4.98, 33.3], [-2.4, -1.4, 32.5], [-2.95, -3.67, 32.37], [-8.29, -3.21, 31.8], [-4.0, -1.82, 30.97]], "largest_force_eV_per_A": 0.065}, "notes_on_the_results": {"warnings": ["TlErS₂'s bare levels, and so the dipole, are those of its partly filled plane, and may be far from a real surface's. So may the line-up, where the crystals hardly bond."]}, "run_times": ["structure search with the learned potential PET-MAD and D3 (152 atoms): 223 s on 16 vCPUs (Intel Xeon).", "r²SCAN+rVV10 potentials and edges of a bulk crystal in our DFT code (4 atoms): 5 s on 16 vCPUs (AMD EPYC).", "HSE06 band edges of a bulk crystal in our DFT code (4 atoms): 23 s on 16 vCPUs (AMD EPYC).", "r²SCAN+rVV10 relaxation of a slab in our DFT code, 5 runs (72 to 152 atoms): 97 to 713 s each on 16 vCPUs (AMD EPYC, Intel Xeon).", "r²SCAN+rVV10 single point of a slab in our DFT code, 5 runs (72 to 152 atoms): 112 to 540 s each on 16 vCPUs (Intel Xeon)."]}